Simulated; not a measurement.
{"series": "Adsorption of compounds of Zr on Si₀.₅Ge₀.₅(100)-(2×1), with one H on each dimer atom", "what_changes": "the ligands", "about": "These values are gathered from the members' own records, and the series may have further members that aren't given here. A pair of members is compared in the methods that have both. The methods disagree on it if two put it in opposite orders, each by more than any stated margin, and it's otherwise too close to tell if one is within that margin. Signs are counted likewise. A percentage is null where the mean size is within the margin. Agreement between methods doesn't show that they're right.", "quantities": [{"quantity": "adsorption energy, in eV", "methods_and_checks": ["Plane-wave PAW DFT, with one adsorbate in a periodic slab's cell. A learned potential proposed the poses, r²SCAN+rVV10 relaxed the best, and the other functionals took its lowest structure, which they relaxed again on metals and left as it was elsewhere, so another form may be lower in them. Each value is for the lowest structure found in which the adsorbate stays whole, counted from the clean slab and the free adsorbate, and is negative for binding. A member that reacted in every start, or in effect in its lowest structure, is missing. Reactions weren't searched for and no barrier was calculated, so a member with no remark on a lower product may be only metastable too. Members can also differ in their cell, as each one's coverage shows, and unlike surfaces in their slab's thickness and in how fully they're ended."], "members": [{"member": "ZrCl4", "note": "0.8 per nm²; Zr bonded to the surface's H at 2.35 Å; its class is unchecked against measurements", "r²SCAN+rVV10": -0.52, "rev-vdW-DF2": -0.46, "RPBE-D3": -0.5, "HSE06-D3": -0.77, "ωB97M-V": -0.65}, {"member": "Zr(NMe2)4", "note": "0.8 per nm²; no bond to the surface; its class is unchecked against measurements", "r²SCAN+rVV10": -0.69, "rev-vdW-DF2": -0.62, "RPBE-D3": -0.65, "HSE06-D3": -0.84, "ωB97M-V": -0.81}, {"member": "ZrCp(NMe2)3", "note": "0.8 per nm²; no bond to the surface; its class is unchecked against measurements", "r²SCAN+rVV10": -0.7, "rev-vdW-DF2": -0.64, "RPBE-D3": -0.64, "HSE06-D3": -0.85, "ωB97M-V": -0.83}, {"member": "Zr(NEtMe)4", "note": "0.4 per nm²; no bond to the surface; its class is unchecked against measurements. ", "r²SCAN+rVV10": -0.75, "rev-vdW-DF2": -0.69, "RPBE-D3": -0.69, "HSE06-D3": -0.93, "ωB97M-V": -0.92}], "agreement": {"margin": 0.05, "all methods": {"on_each_member's_sign": {"agree": 4, "disagree": 0}, "on_each_pair's_order": {"agree": 3, "disagree": 0, "too_close_to_tell": 3}}, "rev-vdW-DF2 against r²SCAN+rVV10": {"on_each_member's_sign": {"agree": 4, "disagree": 0}, "on_each_pair's_order": {"agree": 4, "disagree": 0, "too_close_to_tell": 2}, "mean_difference": 0.0625, "mean_absolute_difference_as_percent_of_the_mean_size": 9.4, "mean_absolute_difference_in_changes_between_members_as_percent_of_their_mean_size": 4.3}, "RPBE-D3 against r²SCAN+rVV10": {"on_each_member's_sign": {"agree": 4, "disagree": 0}, "on_each_pair's_order": {"agree": 3, "disagree": 0, "too_close_to_tell": 3}, "mean_difference": 0.045, "mean_absolute_difference_as_percent_of_the_mean_size": 6.8, "mean_absolute_difference_in_changes_between_members_as_percent_of_their_mean_size": 20.0}, "HSE06-D3 against r²SCAN+rVV10": {"on_each_member's_sign": {"agree": 4, "disagree": 0}, "on_each_pair's_order": {"agree": 4, "disagree": 0, "too_close_to_tell": 2}, "mean_difference": -0.183, "mean_absolute_difference_as_percent_of_the_mean_size": 27.4, "mean_absolute_difference_in_changes_between_members_as_percent_of_their_mean_size": 47.1}, "ωB97M-V against r²SCAN+rVV10": {"on_each_member's_sign": {"agree": 4, "disagree": 0}, "on_each_pair's_order": {"agree": 4, "disagree": 0, "too_close_to_tell": 2}, "mean_difference": -0.138, "mean_absolute_difference_as_percent_of_the_mean_size": 20.7, "mean_absolute_difference_in_changes_between_members_as_percent_of_their_mean_size": 21.4}}}]}